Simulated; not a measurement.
{"formula": "Ca3EuZr4O12", "space_group": "Pm", "property": "Bader charges", "method": {"name": "r²SCAN, with Bader's analysis of the density", "program": "our DFT code", "known_error": "In our tests on over 100 crystals, our DFT code's and VASP's mean charges of an element differed by 0.01 e in the median, and by about 0.3 e at most, in perchlorates, where our DFT code's match a calculation with all the electrons."}, "notes": ["A Bader charge is not an oxidation state: in a salt it's usually smaller, and in an alloy it also counts how the atoms share the space.", "Our own script averages the atoms' charges, and gives any maximum of the density on a bond between two like atoms of a non-metal or metalloid to those atoms.", "The remaining notes are on the crystal's structure and ground state.", "r²SCAN can make the volume of a compound of divalent Eu 5% too small.", "r²SCAN puts europium's filled 4f states too high, so the real gap may be much wider than r²SCAN's.", "r²SCAN can choose the wrong magnetic order, or give one to a crystal that really has none."], "caution": "The crystal's structure or ground state is in some doubt; see the notes after the results.", "values": {"mean_charges_e": {"Ca": 1.6, "Eu": 1.63, "Zr": 2.64, "O": -1.41}, "mean_basin_volumes_Å3": {"Ca": 11.9, "Eu": 16.8, "Zr": 10.0, "O": 14.1}}, "structure": {"cell": {"a": 5.62, "b": 8.052, "c": 5.791, "beta": 90.11}, "sites": [["Ca", "1a", 0, 0, 0], ["Ca", "1a", 0.4773, 0, 0.5069], ["Ca", "1b", 0.5039, 0.5, 0.6057], ["Eu", "1b", 0.9745, 0.5, 0.1028], ["Zr", "2c", 0.4874, 0.2474, 0.0544], ["Zr", "2c", 0.9884, 0.2483, 0.5528], ["O", "1a", 0.5964, 0, 0.0991], ["O", "1a", 0.8821, 0, 0.5916], ["O", "1b", 0.0949, 0.5, 0.529], ["O", "1b", 0.3976, 0.5, 0.0123], ["O", "2c", 0.1843, 0.1944, 0.2523], ["O", "2c", 0.2864, 0.1909, 0.7568], ["O", "2c", 0.685, 0.3058, 0.3537], ["O", "2c", 0.7836, 0.2985, 0.847]], "relaxed_in": "r²SCAN", "starting_structure": "a guess, made by putting other elements into another crystal's structure, and relaxing or resizing it with learned potentials"}, "ground_state": {"method": "r²SCAN", "program": "our DFT code", "energy_above_hull_meV_per_atom": 3, "magnetic_order": "ferromagnetic", "kind_of_order_is_decided_in_this_method": false}, "notes_on_the_results": {"notes": ["The remaining notes are on the crystal's structure and ground state.", "The magnetic order is undecided, since the lowest states are too close to rank with confidence."]}, "run_times": {"this_property": ["Our DFT code, r²SCAN single point with Bader charges (20 atoms, 160 k-points, spin-polarised): 2.8 min on 16 vCPUs (Intel Xeon)."]}}